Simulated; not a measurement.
{"subject": "Diffusion of F along the Σ13 (31-40)[0001] symmetric tilt boundary of Ru (hcp)", "series": ["Solutes and the host's own atoms diffusing along the Σ13 (31-40)[0001] symmetric tilt boundary of Ru (hcp), in which the moving element changes", "Diffusion of F along grain boundaries of Ru (hcp), in which the boundary changes", "Diffusion of F along the Σ13 (31-40)[0001] symmetric tilt boundary of metals, in which the host changes"], "method": "Plane-wave PAW r²SCAN, at a cutoff of 570 eV, with no spin–orbit coupling, zero-point energy, tunnelling or entropy. The periodic cell has 144 sites and one defect, 8.5 Å from its images. Its size is fixed, as are the atoms at its second boundary, 12.0 Å away. The perfect crystal's cell has 96 sites, and meshes that are about as dense. A learned potential proposed the defect's forms and the hops between them, some of several atoms at once, within about 4.5 Å of the boundary. An optimiser of ours then relaxed on r²SCAN's forces the forms that might be lowest, and the forms and saddles of the lowest routes, aiming at 0.03 eV/Å, on 5 k-points and with a Gaussian smearing of 0.25 eV. Those runs had no spin. Hops in which atoms pass from site to site in a ring round the cell were left out. Each relaxed hop was traced from end to end, in steps that move no atom by more than about 1 Å, so a short one may have no points but its ends and its top. No frequencies were calculated. Each energy is a single point on 30 k-points, with a search for lower electronic states, extrapolated from a smearing of 0.15 eV. There the program solves a few k-points and interpolates to the rest, and the search's trials take a coarser mesh. The other methods are such single points on r²SCAN's deciding structures, on 30 k-points, scaled to their own volume of Ru: PBEsol (510 eV, lengths × 0.9954) and RPBE (510 eV, lengths × 1.0116). Lengths, charges and moments are r²SCAN's. A route is a chain of hops that carries F on without end, at least partly along the named direction, and its migration barrier is its highest point over that defect's lowest form. A guest and its vacancy or extra atom travel together, within about half the cell's width, so routes on which they part are left out. Each activation energy counts from the lowest state in its own cell, so where the boundary binds the mover it can have a higher one than the crystal and still carry more. An activation energy adds the cost of forming that defect from the lowest state of F in the same cell, with the host's atoms taken from or given to the perfect crystal.", "known_errors": "In random cases without a gap, a second search, twice as hard and on another potential, changed the easiest direction's value by 0.03 eV on average (2% of the mean value), and by over 0.1 eV in 4 of 32, and the other direction's by 0.02 eV on average (1% of the mean value), and by over 0.1 eV in 3 of 32. In tests, mostly of metals' grain boundaries, a new search in a cell of about twice the area changed the easiest direction's value by 0.15 eV on average (8% of the mean value), and by over 0.1 eV in 7 of 12, and the other direction's by 0.13 eV on average (6% of the mean value), and by over 0.1 eV in 3 of 11. One ordered boundary or interface at 0 K isn't a real one, which is more disordered and has many routes.", "lab_check": "This sort missed its lab check, of activation energies in metals. Differences between guests in one metal were off by 0.41 eV, or 148% of their measured size. Differences between metals' self-diffusion were off by 0.50 eV, or 54% of their measured size. Most guests' measurements are of the triple product, which includes segregation, and were compared with the route's top over the guest in the perfect crystal. The median of three of our higher-energy boundaries stood for a polycrystal. Each was taken in its easiest direction, though a real polycrystal needs the harder ones too.", "clean_boundary": {"method": "r²SCAN", "crystal": "hcp", "sigma": 13, "disorientation_deg": 27.8, "work_of_separation_J_m2": 5.06, "roomiest_hole_radius_A": 1.99, "roomiest_hole_radius_in_the_bulk_A": 1.89, "repeat_in_coincidence_cells": 1, "found_by": "A search of 13,219 trials on interatomic potentials, ranked by the learned PET-MAD, varied the grains' slide, the boundary's number of atoms and its repeat, at the crystal's composition. r²SCAN relaxed the lowest candidates, and this is the lowest of those that ended soundly, or the simplest that ties with it."}, "in_the_perfect_crystal": [{"defect": "F on a site", "searched": {"PET-MAD": {"starts": 5, "forms": 1}, "r²SCAN": {"forms": 1}}, "forms": [{"form": "A", "F": {"neighbours_A": {"Ru": [2.14, 2.15, 2.15]}, "next_atom_beyond_those_A": 2.85, "Voronoi_volume_A3": 13.5, "from_the_nearest_Ru_site_A": 0.73, "Bader_charge_e": -0.68}, "over_the_lowest_form_eV": {"r²SCAN": 0.0}}], "lowest_form_over_the_lowest_state_of_F_here_eV": {"r²SCAN": 0.0, "PBEsol": 0.0, "RPBE": 0.0}}, {"defect": "F in place of Ru, with one Ru vacancy", "not_calculated": "The learned potential put this defect's forms, and any routes that it found, over 1 eV above another's."}, {"defect": "F as an interstitial", "searched": {"PET-MAD": {"starts": 23, "forms": 2, "paths": 28}, "r²SCAN": {"forms": 2, "paths": 4, "further_tops_looked_at": 2}}, "forms": [{"form": "A", "F": {"neighbours_A": {"Ru": [1.93, 1.98, 1.98, 1.98]}, "next_atom_beyond_those_A": 2.79, "Voronoi_volume_A3": 10.5, "Bader_charge_e": -0.7}, "over_the_lowest_form_eV": {"r²SCAN": 0.0}}, {"form": "B", "F": {"neighbours_A": {"Ru": [1.99, 1.99, 1.99, 2.31, 2.32, 2.32]}, "next_atom_beyond_those_A": 3.18, "Voronoi_volume_A3": 9.8, "Bader_charge_e": -0.73}, "over_the_lowest_form_eV": {"r²SCAN": 0.23}}], "lowest_form_over_the_lowest_state_of_F_here_eV": {"r²SCAN": 1.39, "PBEsol": 1.48, "RPBE": 1.5}, "main_hops": [{"hop": 1, "between_forms": ["B", "B"], "atoms_that_move_A": [["F", 2.13]], "F_at_the_top": {"neighbours_A": {"Ru": [1.89, 1.89, 1.89]}, "next_atom_beyond_those_A": 2.69, "Voronoi_volume_A3": 10.0, "Bader_charge_e": -0.7}, "top_over_its_two_ends_eV": {"r²SCAN": [0.32, 0.32]}, "top_over_the_lowest_form_eV": {"r²SCAN": 0.55}}], "lowest_route_in_any_direction": {"hops_in_a_repeat": 2, "repeat_A": 4.26, "highest_hop": 1, "migration_barrier_eV": {"r²SCAN": 0.55, "PBEsol": 0.45, "RPBE": 0.44}}}], "at_the_boundary": [{"defect": "F on a site", "searched": {"PET-MAD": {"starts": 29, "forms": 14}, "r²SCAN": {"forms": 2}}, "forms": [{"form": "A", "F": {"height_A": 0.6, "neighbours_A": {"Ru": [2.14, 2.18, 2.26, 2.41]}, "next_atom_beyond_those_A": 2.99, "Voronoi_volume_A3": 15.2, "from_the_nearest_Ru_site_A": 1.07, "Bader_charge_e": -0.7}, "over_the_lowest_form_eV": {"r²SCAN": 0.0}}, {"form": "B", "F": {"height_A": 0.53, "neighbours_A": {"Ru": [2.08, 2.18]}, "next_atom_beyond_those_A": 2.48, "Voronoi_volume_A3": 13.8, "from_the_nearest_Ru_site_A": 0.42, "Bader_charge_e": -0.71}, "over_the_lowest_form_eV": {"r²SCAN": 0.09}}], "lowest_form_over_the_lowest_state_of_F_here_eV": {"r²SCAN": 0.0, "PBEsol": 0.0, "RPBE": 0.0}}, {"defect": "F in place of Ru, with one Ru vacancy", "searched": {"PET-MAD": {"starts": 292, "forms": 243, "paths": 785}, "r²SCAN": {"forms": 9, "paths": 10, "further_tops_looked_at": 16}}, "forms": [{"form": "A", "F": {"height_A": 0.57, "neighbours_A": {"Ru": [2.07, 2.18, 2.4]}, "next_atom_beyond_those_A": 2.68, "Voronoi_volume_A3": 13.3, "from_the_nearest_Ru_site_A": 0.43, "Bader_charge_e": -0.72}, "emptiest_Ru_site_before_it_was_emptied": {"height_A": 0.56, "neighbours_A": {"Ru": [2.4, 2.46, 2.55, 2.61, 2.61, 2.64, 2.64, 2.64, 2.83, 3.13, 3.13]}, "next_atom_beyond_those_A": 3.53, "Voronoi_volume_A3": 13.9}, "nearest_atom_to_that_site_now_A": 2.14, "F_to_that_A": 4.28, "over_the_lowest_form_eV": {"r²SCAN": 0.0}}, {"form": "B", "F": {"height_A": 0.12, "neighbours_A": {"Ru": [2.24, 2.24, 2.25, 2.46]}, "next_atom_beyond_those_A": 3.06, "Voronoi_volume_A3": 16.2, "from_the_nearest_Ru_site_A": 1.33, "Bader_charge_e": -0.72}, "emptiest_Ru_site_before_it_was_emptied": {"height_A": 0.56, "neighbours_A": {"Ru": [2.4, 2.46, 2.55, 2.61, 2.61, 2.64, 2.64, 2.64, 2.83, 3.13, 3.13]}, "next_atom_beyond_those_A": 3.53, "Voronoi_volume_A3": 13.9}, "nearest_atom_to_that_site_now_A": 1.5, "F_to_that_A": 1.5, "over_the_lowest_form_eV": {"r²SCAN": 0.04}}, {"form": "C", "F": {"height_A": 0.1, "neighbours_A": {"Ru": [2.12, 2.16, 2.22]}, "next_atom_beyond_those_A": 2.91, "Voronoi_volume_A3": 16.0, "from_the_nearest_Ru_site_A": 1.21, "Bader_charge_e": -0.71}, "emptiest_Ru_site_before_it_was_emptied": {"height_A": 0.56, "neighbours_A": {"Ru": [2.4, 2.46, 2.55, 2.61, 2.61, 2.64, 2.64, 2.64, 2.83, 3.13, 3.13]}, "next_atom_beyond_those_A": 3.53, "Voronoi_volume_A3": 13.9}, "nearest_atom_to_that_site_now_A": 1.45, "F_to_that_A": 1.45, "over_the_lowest_form_eV": {"r²SCAN": 0.26}}, {"form": "D", "F": {"height_A": 0.55, "neighbours_A": {"Ru": [2.1, 2.18]}, "next_atom_beyond_those_A": 2.45, "Voronoi_volume_A3": 13.7, "from_the_nearest_Ru_site_A": 0.44, "Bader_charge_e": -0.72}, "emptiest_Ru_site_before_it_was_emptied": {"height_A": 0.56, "neighbours_A": {"Ru": [2.4, 2.46, 2.55, 2.61, 2.61, 2.64, 2.64, 2.64, 2.83, 3.13, 3.13]}, "next_atom_beyond_those_A": 3.53, "Voronoi_volume_A3": 13.9}, "nearest_atom_to_that_site_now_A": 2.15, "F_to_that_A": 5.43, "over_the_lowest_form_eV": {"r²SCAN": 0.34}}, {"form": "E", "F": {"height_A": 0.57, "neighbours_A": {"Ru": [2.19, 2.21, 2.29, 2.35]}, "next_atom_beyond_those_A": 3.05, "Voronoi_volume_A3": 15.5, "from_the_nearest_Ru_site_A": 0.99, "Bader_charge_e": -0.71}, "emptiest_Ru_site_before_it_was_emptied": {"height_A": 0.56, "neighbours_A": {"Ru": [2.4, 2.46, 2.55, 2.61, 2.61, 2.64, 2.64, 2.64, 2.83, 3.13, 3.13]}, "next_atom_beyond_those_A": 3.53, "Voronoi_volume_A3": 13.9}, "nearest_atom_to_that_site_now_A": 2.17, "F_to_that_A": 3.14, "over_the_lowest_form_eV": {"r²SCAN": 0.46}}, {"form": "F", "F": {"height_A": 0.58, "neighbours_A": {"Ru": [2.12, 2.17, 2.27, 2.47]}, "next_atom_beyond_those_A": 2.99, "Voronoi_volume_A3": 15.1, "from_the_nearest_Ru_site_A": 1.06, "Bader_charge_e": -0.7}, "emptiest_Ru_site_before_it_was_emptied": {"height_A": 0.56, "neighbours_A": {"Ru": [2.4, 2.46, 2.55, 2.61, 2.61, 2.64, 2.64, 2.64, 2.83, 3.13, 3.13]}, "next_atom_beyond_those_A": 3.53, "Voronoi_volume_A3": 13.9}, "nearest_atom_to_that_site_now_A": 2.14, "F_to_that_A": 4.61, "over_the_lowest_form_eV": {"r²SCAN": 0.57}}, {"form": "G", "F": {"height_A": 0.59, "neighbours_A": {"Ru": [2.13, 2.21, 2.24, 2.28, 2.58, 2.59]}, "next_atom_beyond_those_A": 3.22, "Voronoi_volume_A3": 13.1, "from_the_nearest_Ru_site_A": 1.14, "Bader_charge_e": -0.74}, "emptiest_Ru_site_before_it_was_emptied": {"height_A": 1.96, "neighbours_A": {"Ru": [2.6, 2.61, 2.61, 2.63, 2.63, 2.66, 2.66, 2.66, 2.66, 2.68, 2.81]}, "next_atom_beyond_those_A": 3.68, "Voronoi_volume_A3": 13.8}, "nearest_atom_to_that_site_now_A": 1.76, "F_to_that_A": 2.98, "host_atoms_well_off_their_sites": 2, "over_the_lowest_form_eV": {"r²SCAN": 0.68}}], "lowest_form_over_the_lowest_state_of_F_here_eV": {"r²SCAN": 1.02, "PBEsol": 1.05, "RPBE": 0.93}, "main_hops": [{"hop": 1, "between_forms": ["D", "C"], "atoms_that_move_A": [["Ru", 2.57], ["Ru", 2.29], ["F", 1.7]], "F_at_the_top": {"height_A": 0.22, "neighbours_A": {"Ru": [2.19, 2.23, 2.32, 2.36, 2.49]}, "next_atom_beyond_those_A": 2.96, "Voronoi_volume_A3": 14.5, "Bader_charge_e": -0.74}, "top_over_its_two_ends_eV": {"r²SCAN": [1.09, 1.17]}, "top_over_the_lowest_form_eV": {"r²SCAN": 1.43}}, {"hop": 2, "between_forms": ["C", "G"], "atoms_that_move_A": [["F", 1.82], ["Ru", 1.7], ["Ru", 0.84]], "F_at_the_top": {"height_A": 0.7, "neighbours_A": {"Ru": [2.05, 2.09, 2.13]}, "next_atom_beyond_those_A": 2.65, "Voronoi_volume_A3": 13.2, "Bader_charge_e": -0.71}, "top_over_its_two_ends_eV": {"r²SCAN": [1.2, 0.79]}, "top_over_the_lowest_form_eV": {"r²SCAN": 1.47}}, {"hop": 3, "between_forms": ["F", "E"], "atoms_that_move_A": [["Ru", 2.57], ["Ru", 2.54]], "Ru_at_the_top": {"height_A": 0.66, "neighbours_A": {"Ru": [2.45, 2.45, 2.5, 2.55, 2.57, 2.58, 2.72, 2.93, 2.95]}, "next_atom_beyond_those_A": 3.32, "Voronoi_volume_A3": 14.6, "Bader_charge_e": -0.03}, "top_over_its_two_ends_eV": {"r²SCAN": [1.09, 1.2]}, "top_over_the_lowest_form_eV": {"r²SCAN": 1.66}}], "lowest_route_along_[0001]": {"hops_in_a_repeat": 4, "repeat_A": {"[0001]": 4.26, "[5-720]": 0.0}, "highest_hop": 2, "migration_barrier_eV": {"r²SCAN": 1.47, "PBEsol": 1.58, "RPBE": 1.43}}, "lowest_route_along_[5-720]": {"hops_in_a_repeat": 18, "repeat_A": {"[0001]": 0.0, "[5-720]": 9.75}, "highest_hop": 3, "migration_barrier_eV": {"r²SCAN": 1.66, "PBEsol": 1.8, "RPBE": 1.58}}}, {"defect": "F as an interstitial", "searched": {"PET-MAD": {"starts": 77, "forms": 13, "paths": 143}, "r²SCAN": {"forms": 4, "paths": 6, "further_tops_looked_at": 12}}, "forms": [{"form": "A", "F": {"height_A": 1.7, "neighbours_A": {"Ru": [2.04, 2.14, 2.25, 2.26]}, "next_atom_beyond_those_A": 2.62, "Voronoi_volume_A3": 12.3, "Bader_charge_e": -0.73}, "host_atoms_well_off_their_sites": 1, "over_the_lowest_form_eV": {"r²SCAN": 0.0}}, {"form": "B", "F": {"height_A": 1.69, "neighbours_A": {"Ru": [2.0, 2.08, 2.2, 2.41]}, "next_atom_beyond_those_A": 2.6, "Voronoi_volume_A3": 12.3, "Bader_charge_e": -0.71}, "host_atoms_well_off_their_sites": 1, "over_the_lowest_form_eV": {"r²SCAN": 0.01}}, {"form": "C", "F": {"height_A": 0.54, "neighbours_A": {"Ru": [2.04, 2.11, 2.11, 2.28, 2.5]}, "next_atom_beyond_those_A": 2.72, "Voronoi_volume_A3": 11.3, "Bader_charge_e": -0.71}, "over_the_lowest_form_eV": {"r²SCAN": 0.2}}, {"form": "D", "F": {"height_A": 1.0, "neighbours_A": {"Ru": [2.01, 2.05, 2.13, 2.27]}, "next_atom_beyond_those_A": 2.68, "Voronoi_volume_A3": 12.0, "Bader_charge_e": -0.72}, "host_atoms_well_off_their_sites": 1, "over_the_lowest_form_eV": {"r²SCAN": 0.34}}], "lowest_form_over_the_lowest_state_of_F_here_eV": {"r²SCAN": 0.24, "PBEsol": 0.15, "RPBE": 0.24}, "main_hops": [{"hop": 1, "between_forms": ["A", "D"], "atoms_that_move_A": [["F", 1.28]], "F_at_the_top": {"height_A": 1.0, "neighbours_A": {"Ru": [2.01, 2.04, 2.13, 2.27]}, "next_atom_beyond_those_A": 2.68, "Voronoi_volume_A3": 12.0, "Bader_charge_e": -0.72}, "top": "Its higher end, as no barrier was found between the two.", "top_over_its_two_ends_eV": {"r²SCAN": [0.34, 0.0]}, "top_over_the_lowest_form_eV": {"r²SCAN": 0.34}}, {"hop": 2, "between_forms": ["A", "D"], "atoms_that_move_A": [["F", 1.79], ["Ru", 0.8]], "F_at_the_top": {"height_A": 1.0, "neighbours_A": {"Ru": [2.01, 2.05, 2.13, 2.27]}, "next_atom_beyond_those_A": 2.68, "Voronoi_volume_A3": 12.0, "Bader_charge_e": -0.72}, "top": "Its higher end, as no barrier was found between the two.", "top_over_its_two_ends_eV": {"r²SCAN": [0.34, 0.0]}, "top_over_the_lowest_form_eV": {"r²SCAN": 0.34}}, {"hop": 3, "between_forms": ["C", "D"], "atoms_that_move_A": [["F", 1.77], ["Ru", 1.05]], "F_at_the_top": {"height_A": 0.26, "neighbours_A": {"Ru": [1.99, 2.0, 2.11, 2.36, 2.58]}, "next_atom_beyond_those_A": 2.89, "Voronoi_volume_A3": 11.9, "Bader_charge_e": -0.71}, "top_over_its_two_ends_eV": {"r²SCAN": [0.56, 0.42]}, "top_over_the_lowest_form_eV": {"r²SCAN": 0.76}}, {"hop": 4, "between_forms": ["D", "D"], "atoms_that_move_A": [["F", 1.61], ["Ru", 0.88], ["Ru", 0.88]], "F_at_the_top": {"height_A": 0.73, "neighbours_A": {"Ru": [2.02, 2.02, 2.19, 2.31, 2.55, 2.58]}, "next_atom_beyond_those_A": 2.87, "Voronoi_volume_A3": 11.7, "Bader_charge_e": -0.74}, "top_over_its_two_ends_eV": {"r²SCAN": [0.7, 0.7]}, "top_over_the_lowest_form_eV": {"r²SCAN": 1.05}}, {"hop": 5, "between_forms": ["C", "D"], "atoms_that_move_A": [["F", 4.77], ["Ru", 0.91]], "F_at_the_top": {"height_A": 0.62, "neighbours_A": {"Ru": [2.01, 2.04, 2.04]}, "next_atom_beyond_those_A": 2.6, "Voronoi_volume_A3": 12.3, "Bader_charge_e": -0.7}, "top_over_its_two_ends_eV": {"r²SCAN": [1.52, 1.38]}, "top_over_the_lowest_form_eV": {"r²SCAN": 1.73}}], "lowest_route_along_[0001]": {"hops_in_a_repeat": 3, "repeat_A": {"[0001]": 4.26, "[5-720]": 0.0}, "highest_hop": 4, "migration_barrier_eV": {"r²SCAN": 1.05, "PBEsol": 1.13, "RPBE": 1.01}}, "lowest_route_along_[5-720]": {"hops_in_a_repeat": 6, "repeat_A": {"[0001]": 8.52, "[5-720]": 9.75}, "highest_hop": 5, "migration_barrier_eV": {"r²SCAN": 1.73, "PBEsol": 1.81, "RPBE": 1.66}}}], "result": {"in the perfect crystal": {"carried_in_r²SCAN_by": "F as an interstitial", "activation_energy_eV": {"r²SCAN": 1.94, "PBEsol": 1.92, "RPBE": 1.95}}, "along [0001]": {"carried_in_r²SCAN_by": "F as an interstitial", "activation_energy_eV": {"r²SCAN": 1.28, "PBEsol": 1.28, "RPBE": 1.25}}, "along [5-720]": {"carried_in_r²SCAN_by": "F as an interstitial", "activation_energy_eV": {"r²SCAN": 1.96, "PBEsol": 1.97, "RPBE": 1.9}}, "segregation_energy_eV_negative_if_bound": {"r²SCAN": -1.95, "PBEsol": -1.94, "RPBE": -1.8}, "easiest_top_over_the_lowest_state_in_the_perfect_crystal_eV": {"r²SCAN": -0.67, "PBEsol": -0.65, "RPBE": -0.56}, "easiest_direction_less_the_perfect_crystal_eV": {"r²SCAN": -0.66, "PBEsol": -0.64, "RPBE": -0.7}, "agreement": "The methods agree on the sign. In r²SCAN, PBEsol and RPBE the activation energy is lower along the boundary. They span 0.06 eV, or 9% of the largest.", "with_the_segregation_energy_counted": {"about": "That difference plus the segregation energy is the change in the activation energy of the flux of F, while it's dilute and in equilibrium with the perfect crystal. A strongly bound one soon fills its sites, and then gains less.", "easiest_direction_less_the_perfect_crystal_eV": {"r²SCAN": -2.61, "PBEsol": -2.58, "RPBE": -2.5}, "agreement": "The methods agree on the sign. In r²SCAN, PBEsol and RPBE that flux has a lower activation energy along the boundary. They span 0.11 eV, or 4% of the largest."}, "log10_rates": {"about": "The common logarithm of (kT/h) exp(−E/kT), per second, with that activation energy as E. The prefactor is assumed, and entropies and correlation are left out, so it may be off by a few powers of ten.", "at_100_C": {"easiest direction": {"r²SCAN": -4.4, "PBEsol": -4.4, "RPBE": -4.0, "spread": 0.4}, "perfect crystal": {"r²SCAN": -13.3, "PBEsol": -13.0, "RPBE": -13.4, "spread": 0.4}}, "at_400_C": {"easiest direction": {"r²SCAN": 3.6, "PBEsol": 3.6, "RPBE": 3.8, "spread": 0.2}, "perfect crystal": {"r²SCAN": -1.4, "PBEsol": -1.2, "RPBE": -1.5, "spread": 0.3}}}}, "structures": {"of": "F as an interstitial, at the boundary, relaxed in r²SCAN", "cell_A": [[8.5247, 0.0, 0.0], [4.2623, 9.7498, 0.0], [0.0, 0.0, 23.9904]], "boundary_at_z_A": 12.0, "symbols": "Ru Ru Ru Ru Ru Ru Ru Ru Ru Ru Ru Ru Ru Ru Ru Ru Ru Ru Ru Ru Ru Ru Ru Ru Ru Ru Ru Ru Ru Ru Ru Ru Ru Ru Ru Ru Ru Ru Ru Ru Ru Ru Ru Ru Ru Ru Ru Ru Ru Ru Ru Ru Ru Ru Ru Ru Ru Ru Ru Ru Ru Ru Ru Ru Ru Ru Ru Ru Ru Ru Ru Ru Ru Ru Ru Ru Ru Ru Ru Ru Ru Ru Ru Ru Ru Ru Ru Ru Ru Ru Ru Ru Ru Ru Ru Ru Ru Ru Ru Ru Ru Ru Ru Ru Ru Ru Ru Ru Ru Ru Ru Ru Ru Ru Ru Ru Ru Ru Ru Ru Ru Ru Ru Ru Ru Ru Ru Ru Ru Ru Ru Ru Ru Ru Ru Ru Ru Ru Ru Ru Ru Ru Ru Ru F", "lowest_form_A": [[3.2, 2.25, 0.56], [1.07, 8.08, 0.67], [3.2, 9.56, 0.87], [1.07, 5.43, 0.98], [3.2, 6.9, 1.82], [1.07, 2.8, 1.96], [1.07, 7.67, 22.03], [3.2, 2.03, 22.17], [1.07, 0.56, 23.01], [3.2, 4.69, 23.12], [1.07, 3.2, 23.32], [3.2, 7.13, 23.43], [7.46, 2.25, 0.56], [5.33, 8.08, 0.67], [7.46, 9.56, 0.87], [5.33, 5.43, 0.98], [7.46, 6.9, 1.82], [5.33, 2.8, 1.96], [5.33, 7.67, 22.03], [7.46, 2.03, 22.17], [5.33, 0.56, 23.01], [7.46, 4.69, 23.12], [5.33, 3.2, 23.32], [7.46, 7.13, 23.43], [3.2, 4.32, 2.21], [1.06, 0.2, 2.47], [3.2, 1.64, 3.02], [1.06, 7.29, 3.23], [3.19, 8.8, 3.57], [1.06, 4.69, 3.73], [3.19, 6.16, 4.31], [1.06, 2.06, 4.51], [3.19, 3.56, 4.84], [1.06, 9.19, 5.07], [3.19, 0.93, 5.61], [1.06, 6.56, 5.8], [3.19, 8.06, 6.17], [1.06, 3.96, 6.35], [3.19, 5.44, 6.9], [1.04, 1.32, 7.09], [3.19, 2.84, 7.43], [1.05, 8.46, 7.67], [3.2, 0.23, 8.09], [1.06, 5.83, 8.41], [3.18, 7.35, 8.76], [1.05, 3.24, 8.93], [3.19, 4.67, 9.46], [0.94, 0.56, 9.69], [3.21, 2.16, 10.01], [1.04, 7.72, 10.21], [3.16, 9.17, 11.01], [1.09, 4.99, 11.08], [3.2, 6.51, 11.33], [1.06, 2.57, 11.42], [1.09, 7.33, 12.6], [3.2, 1.67, 12.7], [1.04, 0.16, 12.97], [3.22, 4.32, 13.03], [1.07, 2.82, 13.83], [3.21, 6.92, 13.99], [1.07, 5.39, 14.28], [3.21, 9.54, 14.53], [1.08, 8.09, 15.04], [3.21, 2.43, 15.25], [1.08, 0.93, 15.6], [3.21, 5.04, 15.78], [1.08, 3.56, 16.34], [3.21, 7.68, 16.54], [1.07, 6.17, 16.88], [3.21, 0.55, 17.13], [1.07, 8.81, 17.63], [3.21, 3.17, 17.83], [1.07, 1.67, 18.2], [3.2, 5.79, 18.39], [1.08, 4.31, 18.92], [3.2, 8.42, 19.14], [1.07, 6.92, 19.48], [3.2, 1.27, 19.69], [1.07, 9.55, 20.26], [3.2, 3.92, 20.43], [1.07, 2.41, 20.77], [3.2, 6.51, 20.96], [1.07, 5.07, 21.52], [3.2, 9.19, 21.78], [7.46, 4.32, 2.21], [5.32, 0.19, 2.47], [7.46, 1.64, 3.03], [5.33, 7.29, 3.23], [7.46, 8.8, 3.57], [5.32, 4.69, 3.73], [7.45, 6.15, 4.31], [5.32, 2.06, 4.51], [7.45, 3.56, 4.84], [5.32, 9.2, 5.07], [7.45, 0.93, 5.6], [5.32, 6.56, 5.8], [7.45, 8.06, 6.16], [5.32, 3.96, 6.35], [7.45, 5.44, 6.9], [5.33, 1.32, 7.1], [7.45, 2.83, 7.44], [5.32, 8.47, 7.67], [7.44, 0.19, 8.2], [5.31, 5.83, 8.4], [7.45, 7.3, 8.72], [5.33, 3.24, 8.93], [7.45, 4.66, 9.45], [5.38, 0.55, 9.72], [7.45, 2.08, 10.02], [5.27, 7.7, 10.19], [7.55, 8.77, 12.08], [5.31, 5.0, 11.09], [7.47, 6.4, 11.31], [5.33, 2.58, 11.42], [5.35, 7.36, 12.58], [7.47, 1.66, 12.68], [5.4, 0.18, 12.97], [7.47, 4.27, 13.04], [5.35, 2.82, 13.83], [7.47, 6.91, 13.96], [5.35, 5.4, 14.28], [7.48, 9.57, 14.52], [5.35, 8.09, 15.04], [7.47, 2.43, 15.25], [5.34, 0.93, 15.61], [7.47, 5.02, 15.81], [5.33, 3.56, 16.34], [7.47, 7.68, 16.54], [5.34, 6.17, 16.88], [7.47, 0.54, 17.1], [5.34, 8.81, 17.63], [7.47, 3.18, 17.83], [5.34, 1.67, 18.2], [7.47, 5.79, 18.39], [5.34, 4.31, 18.92], [7.47, 8.42, 19.14], [5.33, 6.92, 19.47], [7.47, 1.27, 19.69], [5.33, 9.55, 20.26], [7.46, 3.92, 20.42], [5.33, 2.41, 20.77], [7.46, 6.5, 20.96], [5.33, 5.07, 21.52], [7.46, 9.19, 21.78], [2.9, -0.06, 10.3]], "top_of_the_easiest_route_A": [[3.2, 2.25, 0.56], [1.07, 8.08, 0.67], [3.2, 9.56, 0.87], [1.07, 5.43, 0.98], [3.2, 6.9, 1.82], [1.07, 2.8, 1.96], [1.07, 7.67, 22.03], [3.2, 2.03, 22.17], [1.07, 0.56, 23.01], [3.2, 4.69, 23.12], [1.07, 3.2, 23.32], [3.2, 7.13, 23.43], [7.46, 2.25, 0.56], [5.33, 8.08, 0.67], [7.46, 9.56, 0.87], [5.33, 5.43, 0.98], [7.46, 6.9, 1.82], [5.33, 2.8, 1.96], [5.33, 7.67, 22.03], [7.46, 2.03, 22.17], [5.33, 0.56, 23.01], [7.46, 4.69, 23.12], [5.33, 3.2, 23.32], [7.46, 7.13, 23.43], [3.2, 4.31, 2.21], [1.08, 0.19, 2.47], [3.21, 1.63, 3.02], [1.08, 7.28, 3.22], [3.21, 8.79, 3.56], [1.08, 4.68, 3.73], [3.22, 6.15, 4.3], [1.09, 2.04, 4.51], [3.22, 3.55, 4.84], [1.09, 9.19, 5.06], [3.22, 0.92, 5.6], [1.09, 6.54, 5.79], [3.23, 8.05, 6.16], [1.09, 3.94, 6.34], [3.23, 5.42, 6.89], [1.1, 1.31, 7.1], [3.22, 2.82, 7.43], [1.11, 8.46, 7.65], [3.23, 0.19, 8.16], [1.1, 5.81, 8.38], [3.24, 7.31, 8.74], [1.1, 3.22, 8.93], [3.23, 4.65, 9.46], [1.15, 0.51, 9.75], [3.21, 2.05, 10.03], [1.12, 7.59, 10.15], [3.45, 9.16, 10.91], [1.08, 5.02, 11.1], [3.21, 6.5, 11.34], [1.07, 2.6, 11.43], [0.98, 7.33, 12.61], [3.16, 1.7, 12.68], [0.99, 0.21, 12.98], [3.14, 4.35, 13.05], [1.02, 2.84, 13.84], [3.15, 6.95, 13.98], [1.02, 5.43, 14.29], [3.16, 9.56, 14.55], [1.02, 8.1, 15.07], [3.16, 2.46, 15.26], [1.02, 0.96, 15.62], [3.16, 5.06, 15.78], [1.03, 3.58, 16.34], [3.16, 7.69, 16.55], [1.03, 6.18, 16.9], [3.16, 0.56, 17.14], [1.03, 8.82, 17.64], [3.17, 3.19, 17.84], [1.04, 1.68, 18.21], [3.17, 5.8, 18.4], [1.04, 4.32, 18.93], [3.18, 8.43, 19.15], [1.05, 6.93, 19.48], [3.17, 1.28, 19.7], [1.05, 9.56, 20.26], [3.18, 3.92, 20.43], [1.06, 2.42, 20.77], [3.18, 6.51, 20.96], [1.06, 5.07, 21.52], [3.19, 9.19, 21.79], [7.47, 4.32, 2.2], [5.34, 0.19, 2.46], [7.48, 1.63, 3.02], [5.34, 7.29, 3.22], [7.48, 8.79, 3.56], [5.34, 4.69, 3.73], [7.48, 6.15, 4.3], [5.35, 2.06, 4.48], [7.48, 3.55, 4.84], [5.35, 9.18, 5.06], [7.49, 0.92, 5.58], [5.35, 6.55, 5.8], [7.49, 8.05, 6.16], [5.36, 3.94, 6.35], [7.49, 5.43, 6.89], [5.37, 1.31, 7.05], [7.5, 2.81, 7.43], [5.37, 8.45, 7.66], [7.55, 0.19, 8.18], [5.36, 5.82, 8.38], [7.5, 7.32, 8.73], [5.36, 3.21, 8.92], [7.49, 4.65, 9.45], [5.4, 0.67, 9.48], [7.53, 2.06, 10.02], [5.4, 7.67, 10.18], [7.28, 8.88, 11.86], [5.31, 4.97, 11.08], [7.43, 6.4, 11.32], [5.35, 2.59, 11.41], [5.29, 7.38, 12.57], [7.44, 1.67, 12.69], [5.23, 0.16, 13.23], [7.42, 4.3, 13.05], [5.28, 2.85, 13.84], [7.4, 6.94, 13.97], [5.29, 5.43, 14.27], [7.38, 9.59, 14.54], [5.29, 8.1, 15.05], [7.42, 2.46, 15.26], [5.29, 0.95, 15.64], [7.42, 5.05, 15.8], [5.29, 3.58, 16.35], [7.42, 7.69, 16.55], [5.3, 6.18, 16.89], [7.43, 0.56, 17.12], [5.3, 8.82, 17.64], [7.43, 3.19, 17.84], [5.3, 1.69, 18.23], [7.43, 5.8, 18.4], [5.31, 4.32, 18.93], [7.44, 8.43, 19.15], [5.31, 6.93, 19.48], [7.44, 1.28, 19.7], [5.31, 9.56, 20.26], [7.45, 3.92, 20.43], [5.32, 2.42, 20.77], [7.45, 6.51, 20.96], [5.32, 5.07, 21.52], [7.45, 9.19, 21.79], [5.45, -0.27, 11.26]]}, "run_times": ["search for forms and paths on the learned potential PET-MAD, 22 runs (95 to 145 atoms): 2 to 1,142 s each on 8 vCPUs (AMD EPYC, Intel Xeon).", "search for forms and paths on the learned potential PET-MAD, 3 runs (143 to 145 atoms): 3 to 3,599 s each on 16 vCPUs (AMD EPYC, Intel Xeon).", "force constants on the learned potential PET-MAD, from which DFT's optimiser starts, 15 runs (143 to 145 atoms): 44 to 168 s each on 8 vCPUs (AMD EPYC, Intel Xeon).", "r²SCAN relaxations of forms, paths and saddles in the DFT code, 23 runs (143 to 145 atoms): 14 to 143 s each on one H100.", "r²SCAN single point, with a search for lower electronic states, in the DFT code, 27 runs (96 to 145 atoms): 33 to 136 s each on one H100.", "PBEsol stresses of the perfect crystal, for its lattice, in the DFT code (2 atoms): 13 s on 16 vCPUs (AMD EPYC).", "PBEsol single point, with a search for lower electronic states, in the DFT code, 11 runs (143 to 145 atoms): 28 to 39 s each on one H100.", "RPBE stresses of the perfect crystal, for its lattice, in the DFT code (2 atoms): 13 s on 16 vCPUs (AMD EPYC).", "RPBE single point, with a search for lower electronic states, in the DFT code, 12 runs (143 to 145 atoms): 29 to 38 s each on one H100.", "PBEsol single point, with a search for lower electronic states, in the DFT code (144 atoms): 28 s on one H200.", "r²SCAN relaxations of forms, paths and saddles in the DFT code, 8 runs (96 to 97 atoms): 221 to 1,678 s each on 8 vCPUs (AMD EPYC 9755, Intel Xeon).", "PBEsol single point, with a search for lower electronic states, in the DFT code, 4 runs (96 to 97 atoms): 311 to 858 s each on 8 vCPUs (AMD EPYC, AMD EPYC 9755).", "RPBE single point, with a search for lower electronic states, in the DFT code, 4 runs (96 to 97 atoms): 413 to 688 s each on 8 vCPUs (AMD EPYC, AMD EPYC 9755)."]}